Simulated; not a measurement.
{"property": "capture of carriers at a defect's level", "host": "wurtzite GaN", "formula": "GaN", "space_group": "P6_3mc", "defect": "Mg on a site of Ga", "symbol": "Mg_Ga", "level": "(0/-1)", "method": "Every value is calculated by DFT, and not measured, in a plane-wave PAW program. The cell has 156 sites, on r²SCAN's lattice. Each charge's start came from a search of many sites, shapes and spins in r²SCAN and HSE06, on an earlier build. HSE06 relaxed those starts. To find two states that a downhill path joins, one charge's structure is then given the other charge and relaxed. There is no spin–orbit coupling, dispersion term, vibrational entropy or narrowing of the gap by vibrations.", "no_result_in_HSE06": "Mg_Ga(0) has a carrier that is spread over the cell. When the lowest Mg_Ga(-1) was given a hole, a carrier stayed spread over the cell as it relaxed. No two localised states with their level in the gap were obtained. So it has no curves, which doesn't show that the real defect lacks this level.", "run_times": ["HSE06 relaxation and search for lower electronic states in the DFT code, 3 runs (156 atoms): 20 to 53 s each on one H100."]}